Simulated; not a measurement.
{"formula": "Ca4MgSi2N6", "space_group": "Fddd", "property": "lattice thermal conductivity", "of": {"temperature_K": 300}, "method": {"name": "the phonons' Boltzmann equation with three-phonon, four-phonon and isotope scattering, and wave-like tunnelling between branches, on forces from r²SCAN", "program": "The DFT code, phono3py 4.13 and FourPhonon 1.3, with our own scripts for the force constants", "known_error": "In our test of r²SCAN near 300 K on 44 crystals that are bonded in three dimensions, it lay typically 13% above single crystals' measured values and 50% above polycrystals', and one in ten was off by a factor of 2."}, "notes": ["Ca and Mg are ordered here on sites with like surroundings, over which a real sample may mix them at random. The conductivity is the ordered model's. Scattering by disorder is left out, so the disordered alloy's may be several times lower, above all where it mixes unlike masses.", "The conductivity is a mean over directions, for the perfect lattice as it is at 0 K, whether or not that survives to this temperature.", "The force constants were fitted to the forces in 54 randomly displaced supercells, with Born charges found by perturbation theory with r²SCAN.", "The strongest bonds set the cubic forces' share, which says little of a loosely held atom.", "The carriers' medians are weighted by the heat that each mode carries, and that of the free path needn't be the product of the other two. These medians follow whichever modes still carry the heat, so more scattering can raise them.", "Branches are counted from the lowest at each wavevector.", "The phonons' mesh has 180 wavevectors, and a listed mode's share of the heat is that of all its equivalent wavevectors together. The modes nearest Γ also stand for the longer waves that the mesh misses, so their shares, and those of the lowest frequencies, depend on the mesh. The four-phonon rates are sampled at random, so the lifetime and share of a mode that is scattered mostly that way can be far off.", "Tunnelling between branches is in the conductivity, and is left out of the shares of the heat and of the medians.", "An element's sites are numbered in the order in which the structure lists them.", "Wavevectors q are in the reciprocal axes of the conventional cell.", "The remaining notes are on the crystal's structure and ground state.", "The gap in r²SCAN is typically 20 to 30% too narrow, by our tests."], "values": {"conductivity_W_per_m_K": 3.6, "conductivity_by_axis_W_per_m_K": {"a": 5.0, "b": 2.9, "c": 3.0}, "isotopically_pure_conductivity_W_per_m_K": 3.7, "conductivity_in_100_nm_grains_W_per_m_K": 3.2, "conductivity_by_axis_within_one_100_nm_grain_W_per_m_K": {"a": 4.8, "b": 2.5, "c": 2.3}, "frequency_below_which_heat_is_carried_in_100_nm_grains_cm-1": {"50%": 171, "90%": 403}, "percent_of_heat_by_the_lowest_three_branches_in_100_nm_grains": 25, "lattice_thermal_diffusivity_mm2_per_s": 1.6, "isochoric_heat_capacity_MJ_per_m3_K": 2.23, "heat_carriers": {"median_free_path_nm": 4.7, "median_speed_km_per_s": 3.4, "median_lifetime_ps": 1.5, "percent_of_heat_capacity_that_carries_half_the_heat": 3.4}, "frequency_below_which_heat_is_carried_cm-1": {"50%": 144, "90%": 401}, "percent_of_heat_by_frequency_cm-1": {"0 to 50": 16, "50 to 100": 25, "100 to 150": 10, "150 to 200": 10, "200 to 250": 9, "250 to 300": 6, "300 to 350": 9, "350 to 400": 3, "400 to 450": 6, "450 to 500": 1, "over 500": 5}, "percent_of_heat_by_branch": {"1": 8, "2": 16, "3": 7, "4": 5, "5": 8, "6": 2, "7 to 78": 54}, "modes_that_carry_the_most_heat": [{"branch": 2, "at": "q = (0, 0, 1/3)", "equivalent_wavevectors": 2, "frequency_cm-1": 24, "speed_km_per_s": 4.2, "lifetime_ps": 64, "percent_of_heat": 4.8}, {"branch": 3, "at": "q = (0, 0, 1/3)", "equivalent_wavevectors": 2, "frequency_cm-1": 47, "speed_km_per_s": 8.0, "lifetime_ps": 14, "percent_of_heat": 3.8}, {"branch": 2, "at": "q = (1/5, 0, 1/3)", "equivalent_wavevectors": 4, "frequency_cm-1": 51, "speed_km_per_s": 5.6, "lifetime_ps": 7.3, "percent_of_heat": 3.0}, {"branch": 5, "at": "q = (0, 1/3, 1/3)", "equivalent_wavevectors": 4, "frequency_cm-1": 96, "speed_km_per_s": 6.5, "lifetime_ps": 4.1, "percent_of_heat": 2.9}, {"branch": 2, "at": "q = (0, 1/3, 0)", "equivalent_wavevectors": 2, "frequency_cm-1": 48, "speed_km_per_s": 3.8, "lifetime_ps": 15, "percent_of_heat": 2.3}, {"branch": 2, "at": "q = (0, 1/3, 1/3)", "equivalent_wavevectors": 4, "frequency_cm-1": 55, "speed_km_per_s": 3.9, "lifetime_ps": 8.7, "percent_of_heat": 2.3}, {"branch": 5, "at": "q = (0, 1/3, 0)", "equivalent_wavevectors": 2, "frequency_cm-1": 87, "speed_km_per_s": 6.5, "lifetime_ps": 4.4, "percent_of_heat": 2.0}, {"branch": 1, "at": "q = (1/5, 0, 1/3)", "equivalent_wavevectors": 4, "frequency_cm-1": 38, "speed_km_per_s": 3.5, "lifetime_ps": 7.2, "percent_of_heat": 1.2}], "heat_capacity_weighted_anharmonic_linewidth_percent_of_frequency": 2.3, "cubic_forces_at_classical_thermal_displacements_percent_of_harmonic": 14, "four_phonon_percent_of_heat_carrying_phonons_scattering": 16, "tunnelling_percent_of_conductivity": 19}, "structure": {"origin_choice": 2, "cell": {"a": 7.559, "b": 9.624, "c": 19.273}, "sites": [["Ca", "16g", 0.125, 0.125, 0.2876], ["Ca", "16g", 0.125, 0.125, 0.4729], ["Mg", "8a", 0.125, 0.125, 0.125], ["Si", "16e", 0.4682, 0.125, 0.125], ["N", "16f", 0.125, 0.4852, 0.125], ["N", "32h", 0.0884, 0.371, 0.4481]], "relaxed_in": "r²SCAN", "starting_structure": "a guess, made by putting other elements into another crystal's structure, and relaxing or resizing it with learned potentials"}, "ground_state": {"method": "r²SCAN", "program": "dft", "energy_above_hull_meV_per_atom": 0, "magnetic_order": "none"}, "notes_on_the_results": {"notes": ["The conductivity would be 20% higher without four-phonon scattering, and 2% higher in the relaxation-time approximation.", "Our own correction for the longest sound waves, which phono3py's mesh samples poorly, gives 7% of the conductivity.", "The grains' walls are taken to scatter every phonon. The conductivity in grains includes 0.68 W/(m K) of tunnelling, which was calculated again with the walls' scattering added to the modes' widths. The values by axis within one grain include tunnelling.", "Tunnelling isn't calculated again for the mean values without four-phonon scattering and with one isotope of each element, but is held at 0.68 W/(m K).", "By the fitted force constants, the lowest optical mode at Γ is 60 cm⁻¹, with 72% of its kinetic energy on Ca (69% on Ca2) and 21% on N (11% on N1); and the lowest mode of the waves that double the cell, at the zone-boundary point q = (0, 0, 1), is 50 cm⁻¹, moving the atoms mostly along a, with 80% of its kinetic energy on Ca (62% on Ca2 and 18% on Ca1) and 11% on N. A mode can be low because its atoms are heavy, so these shares needn't show which atom is held most loosely.", "A separate calculation of its harmonic spectrum, by frozen waves, found no imaginary mode at its own wavevectors."]}, "run_times": {"this_property": ["Drawing of randomly displaced supercells: 2 s on 4 vCPUs (Intel Xeon).", "r²SCAN single point, 56 runs: from 9 s (78 atoms, 4 k-points) to 38 s (130 atoms, 6 k-points) on 16 vCPUs (AMD EPYC), summing to 16 min.", "r²SCAN single point, 2 runs (78 atoms, 2 k-points): 16 to 19 s each on 4 vCPUs (AMD EPYC).", "r²SCAN DFPT permittivity and Born charges with their ground state (26 atoms, 32 k-points, further k-points of its own for the field's response): 17 s on 16 vCPUs (AMD EPYC).", "phono3py and FourPhonon, phonon Boltzmann transport with three-phonon scattering and randomly sampled four-phonon processes, after a fit of force constants to given forces (26 atoms, 180 three-phonon q-points): 4.7 min on 16 vCPUs (Intel Xeon).", "Together these used 5.6 vCPU-hours."]}}